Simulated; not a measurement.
{"formula": "Fr3AuCl2", "space_group": "Immm", "property": "orbital make-up of the electronic states", "method": {"name": "r²SCAN+rVV10, with Löwdin's projections of the states", "program": "our DFT code", "known_error": "In our tests on 61 crystals, our DFT code and VASP agreed within 0.05 eV on a centre and 1 point on a share nine times in ten, but another choice of orbitals often changes a share by 10 to 60% of itself, and typically moves a centre by 0.1 eV, or by 0.3 for an early metal's d and 0.7 for a metal's p."}, "notes": ["Our DFT code projects the states on free atoms' orbitals, made orthogonal by Löwdin's method, and our own script averages over energy, so counts and shares are approximate.", "A shell's centre is the mean energy of the middle 80% of its filled states, over all its element's atoms, and its marks are the means around their 10% and 90% points. Its count includes its share of the bonds, so a formally empty shell has one too.", "Energies are from the valence-band top, and states are counted down to −12 eV, or −17 for Cl 3p. A shell may have gaps between its marks, so its centre is a mean and needn't be a level. Weight in a distant band can pull a mark far out, and the centre too.", "The shares of the highest filled and the lowest empty state are means over any states that are degenerate with them. Those within 0.3 eV can differ, since a flatter band nearby can outweigh that state.", "These states are calculated without spin–orbit coupling, which would split Au 5d.", "The remaining notes are on the crystal's structure and ground state.", "Nearly all the compounds of Fr from which the hull is built are copies of like elements' compounds, so a missing competing phase is likelier than usual.", "In our tests on compounds of Rh, Ir, Pd, Pt or Au with oxygen or a halogen, the gap in r²SCAN+rVV10 was typically 30 to 50% narrower than HSE06's, which may itself be too wide.", "With spin–orbit coupling a gap in r²SCAN+rVV10 is usually too narrow, so it needn't be nearer the real one than the gap without."], "caution": "Some of these results are doubtful; see the notes after them.", "values": {"filled_shells": {"Au 5d": {"electrons_per_atom": 10.0, "centre_eV": -1.49, "lower_mark_eV": -1.6, "upper_mark_eV": -1.4}, "Cl 3p": {"electrons_per_atom": 5.8, "centre_eV": -1.98, "lower_mark_eV": -2.4, "upper_mark_eV": -1.7}}, "shares_within_0.3_eV_of_the_valence_band_top_percent": {"Cl 3p": 2, "Au 5d": 1, "the rest": 96}, "shares_within_0.3_eV_of_the_conduction_band_bottom_percent": {"Cl 3p": 3, "the rest": 97}, "shares_of_the_highest_filled_state_percent": {"Au 5d": 1, "Cl 3p": 1, "the rest": 98}, "shares_of_the_lowest_empty_state_percent": {"Cl 3p": 1, "the rest": 99}}, "structure": {"cell": {"a": 5.016, "b": 7.105, "c": 15.156}, "sites": [["Fr", "2a", 0, 0, 0], ["Fr", "4i", 0, 0, 0.3278], ["Au", "2d", 0.5, 0, 0.5], ["Cl", "4j", 0.5, 0, 0.1651]], "relaxed_in": "r²SCAN+rVV10", "starting_structure": "a guess, made by putting other elements into another crystal's structure, with its cell estimated from like compounds, by learned potentials and a fit to DFT's volumes"}, "ground_state": {"method": "r²SCAN+rVV10", "program": "our DFT code", "energy_above_hull_meV_per_atom": 70, "magnetic_order": "none"}, "notes_on_the_results": {"notes": ["The rest of the states lies in shells that aren't named, such as most elements' outer s, or in no orbital, as between the atoms. At the valence-band top and conduction-band bottom it is so large that the named shells are a poor description. Most metals' empty p shells aren't projected on, so their neighbours' counts and shares take in part of that weight."]}, "run_times": {"this_property": ["Our DFT code, r²SCAN+rVV10 single point with density of states (6 atoms, 6×6×6 k-mesh, 12×12×12 k-mesh for the density of states): 54 s on 16 vCPUs (Intel Xeon)."]}}